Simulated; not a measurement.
{"material": "P-3m1 Nd₂O₂S(01-11) on P-3m1 BaMg₂P₂(0001)", "family": "junctions of semiconductors and insulators", "design": {"substrate": "BaMg2P2", "film": "Nd2O2S", "fit": 1}, "method": "One abrupt interface between two stoichiometric slabs in vacuum, at 0 K, with the film strained to the substrate. Indices are on the axes of each space group's standard setting. Each crystal was relaxed beforehand in r²SCAN+rVV10 in VASP. The learned potential PET-MAD ranked its faces and endings, and with D3 chose the arrangement, and but for magnetic metals and some other magnets set the film's thinning and inner displacements and each slab's far face, which DFT holds as they are. r²SCAN+rVV10 in our DFT code (PAW, 480 eV, dipole correction) relaxed up to 6 Å on each side of the interface, and the same atoms of each slab alone, for up to three pairs of endings. The values are those of the pair with the highest work of separation less the cost of its two cuts, which is the potential's less what the bare slabs gain in DFT. Band edges are those of the unstrained bulk crystals in HSE06, plus any spin–orbit shift from r²SCAN in VASP, lined up by the atoms' potentials in each slab's middle, and followed to the interface along any field there.", "check_against_measurements": {"summary": "The valence offsets were compared with published measurements on 103 pairs, whatever face was measured, and the conduction offsets on 40, many of them derived from measured gaps. They were 0.91 and 0.93 eV off (root mean square). Half of the valence offsets were within 0.38 eV, but 19 missed by over 1 eV, and the worst by 3.9 eV. Sorted afterwards, those with a face that is said to be made neutral by a partly filled plane, or with a warning of a field, did no better than predicting no change, and those with a gap of over 6 eV were about 1.2 eV off. The work and the dipole are unchecked. About a fifth of the library was added after this comparison: most of its magnets, ordered alloys and semimetals, every crystal of over 24 atoms, and those with Pr, Nd or a noble gas.", "properties": {"valence offset": {"bar": "missed, with a mean error in a change of 0.92 eV, against a bar of 0.35 and 1.76 for predicting no change", "least_change_taken_as_resolved": "0.95 eV"}, "conduction offset": {"bar": "missed, with a mean error in a change of 0.70 eV, against a bar of 0.35 and 1.42 for predicting no change", "least_change_taken_as_resolved": "0.95 eV"}}}, "warnings": ["The 4f electrons of Nd are held in the core, as for a trivalent atom, by pslibrary's PAW files with an added f projector that was set by agreement with VASP.", "In real Nd₂O₂S, 4f levels can lie inside this gap, which may then be narrower by half an eV or more, and neither code has them.", "Nothing tests how far the two crystals would react in time, or whether this interface could be grown. Other faces, endings or oxygen contents can give very different values."], "caution": "Some of these results are doubtful; see the notes after them.", "substrate": {"formula": "BaMg2P2", "space_group": "P-3m1", "lattice_lengths_A": [4.35, 4.35, 7.578], "face": "(0001)", "cells_in_the_ending": 1, "outer_planes_before_relaxing": "Mg, P at 0.8 Å, Ba at 2.9 Å", "on_the_relaxed_bare_face": "each element's outermost atom lies at a depth of 0.0 Å for Mg, 0.6 Å for P and 2.7 Å for Ba", "hse06_gap_eV": 1.76, "r2scan_rvv10_gap_without_spin_orbit_coupling_eV": 1.44, "spin_orbit_coupling_included": true, "bare_ionisation_energy_eV": 4.38, "bare_electron_affinity_eV": 2.63}, "film": {"formula": "Nd2O2S", "space_group": "P-3m1", "lattice_lengths_A": [3.958, 3.958, 6.808], "face": "(01-11)", "cells_in_the_ending": 1, "outer_planes_before_relaxing": "O, NdS at 0.8 Å, Nd at 1.1 Å, O at 1.8 Å", "on_the_relaxed_bare_face": "each element's outermost atom lies at a depth of 0.0 Å for O, 0.6 Å for Nd and 0.7 Å for S", "note": "The lattice lengths are the unstrained crystal's, and the bare levels the strained film's.", "hse06_gap_eV": 3.89, "r2scan_rvv10_gap_without_spin_orbit_coupling_eV": 3.18, "spin_orbit_coupling_included": true, "bare_ionisation_energy_eV": 5.97, "bare_electron_affinity_eV": 2.08}, "fit": "4 cells of Nd₂O₂S(01-11) on 7 of BaMg₂P₂(0001), with [1-213] along [1-100], in 114.7 Å² and 225 atoms; the film is strained by −0.6% and −4.3% in the plane and +1.8% along its normal", "values": {"valence_offset_eV": -1.94, "conduction_offset_eV": 0.2, "work_of_separation_J_per_m2": 0.94, "shortest_distance_across_A": 1.92, "interface_dipole_eV": -0.35, "alignment": "straddling (type I), with the lower conduction edge in BaMg₂P₂ and the higher valence edge in BaMg₂P₂"}, "standard_errors": {}, "definitions": {"valence_offset_eV": "The film's valence edge less the substrate's.", "conduction_offset_eV": "The film's conduction edge less the substrate's.", "work_of_separation_J_per_m2": "The energy to part the interface into two relaxed slabs, with the film still strained.", "shortest_distance_across_A": "The shortest distance between an atom of the substrate and one of the film.", "interface_dipole_eV": "How far joining raises the film's levels against the substrate's, from where a common vacuum level puts them."}, "search": ["the learned potential PET-MAD, with D3's dispersion, relaxed 32 placings, and has a work of separation of 0.94 J/m² for this one", "BaMg₂P₂ ends, before relaxing and in one cell of its face, in Mg, P at 0.8 Å, Ba at 2.9 Å", "Nd₂O₂S ends, before relaxing and in one cell of its face, in O, NdS at 0.8 Å, Nd at 1.1 Å, O at 1.8 Å", "the potential has no spin, and was given La in place of Nd"], "other_endings": [], "bonding": "shortest distance across 1.92 Å (O–Mg, the film's atom first); contacts within 1.17 times their covalent radii and 0.7 Å of both atoms' shortest: O–Mg 3.5 per nm² at 1.92–2.03 Å, S–Mg 2.6 per nm² at 2.60–2.73 Å, Nd–P 2.6 per nm² at 3.25–3.42 Å", "structure": {"cell_A": [[0.0, 7.534, 0.0], [-15.225, -3.767, 0.0], [0.0, 0.0, 53.76]], "symbols": "Mg P Ba P Mg Mg P Ba P Mg Mg P Ba P Mg Mg P Ba P Mg Mg P Ba P Mg Mg P Ba P Mg Mg P Ba P Mg Mg P Ba P Mg Mg P Ba P Mg Mg P Ba P Mg Mg P Ba P Mg Mg P Ba P Mg Mg P Ba P Mg Mg P Ba P Mg Mg P Ba P Mg Mg P Ba P Mg Mg P Ba P Mg Mg P Ba P Mg Mg P Ba P Mg Mg P Ba P Mg Mg P Ba P Mg O Nd S Nd O O Nd S Nd O O Nd S Nd O O Nd S Nd O O Nd S Nd O O Nd S Nd O O Nd S Nd O O Nd S Nd O O Nd S Nd O O Nd S Nd O O Nd S Nd O O Nd S Nd O O Nd S Nd O O Nd S Nd O O Nd S Nd O O Nd S Nd O O Nd S Nd O O Nd S Nd O O Nd S Nd O O Nd S Nd O O Nd S Nd O O Nd S Nd O O Nd S Nd O O Nd S Nd O", "substrate_atoms": 105, "positions_from_the_learned_potential_A": [[-10.88, 1.26, 6.78], [-13.05, 2.51, 7.33], [-13.05, 0.0, 9.51], [-10.88, 1.26, 11.6], [-13.05, 2.51, 12.36], [-10.88, 1.26, 14.22], [-13.05, 2.51, 14.97], [-13.05, -0.0, 17.08], [-10.88, 1.26, 19.18], [-13.05, 2.51, 19.94], [-10.88, 1.26, 21.79], [-13.05, 2.51, 22.55], [-13.07, 0.09, 24.46], [-11.06, 1.6, 26.71], [-13.14, 3.0, 27.52], [-6.53, 1.26, 6.78], [-8.7, 2.51, 7.33], [-8.7, 0.0, 9.51], [-6.52, 1.26, 11.6], [-8.7, 2.51, 12.36], [-6.52, 1.26, 14.22], [-8.7, 2.51, 14.97], [-8.7, -0.0, 17.08], [-6.52, 1.26, 19.18], [-8.7, 2.51, 19.94], [-6.52, 1.26, 21.79], [-8.7, 2.51, 22.55], [-8.74, -0.17, 24.82], [-6.54, 0.93, 26.84], [-8.73, 2.23, 27.43], [-8.71, 5.02, 6.78], [-10.88, -1.26, 7.33], [-10.87, 3.77, 9.51], [-8.7, 5.02, 11.6], [-10.88, -1.26, 12.36], [-8.7, 5.02, 14.22], [-10.88, -1.26, 14.97], [-10.88, 3.77, 17.08], [-8.7, 5.02, 19.18], [-10.88, -1.26, 19.94], [-8.7, 5.02, 21.79], [-10.88, -1.26, 22.55], [-10.82, 3.97, 24.81], [-8.38, 4.77, 26.95], [-12.56, -0.08, 27.62], [-2.18, 1.26, 6.78], [-4.35, 2.51, 7.33], [-4.35, 0.0, 9.51], [-2.17, 1.26, 11.6], [-4.35, 2.51, 12.36], [-2.17, 1.26, 14.22], [-4.35, 2.51, 14.97], [-4.35, -0.0, 17.08], [-2.17, 1.26, 19.18], [-4.35, 2.51, 19.94], [-2.17, 1.26, 21.79], [-4.35, 2.51, 22.55], [-4.36, -0.11, 24.69], [-2.31, 1.16, 26.83], [-4.52, 2.34, 27.4], [-4.36, 5.02, 6.78], [-6.53, -1.26, 7.33], [-6.52, 3.77, 9.51], [-4.35, 5.02, 11.6], [-6.52, -1.26, 12.36], [-4.35, 5.02, 14.22], [-6.52, -1.26, 14.97], [-6.52, 3.77, 17.08], [-4.35, 5.02, 19.18], [-6.52, -1.26, 19.94], [-4.35, 5.02, 21.79], [-6.52, -1.26, 22.55], [-6.51, 3.64, 24.66], [-4.07, 4.84, 26.8], [-6.22, 5.92, 27.51], [-13.06, -2.51, 6.78], [-0.0, 2.51, 7.33], [-15.22, -3.76, 9.51], [-13.05, -2.51, 11.6], [-0.0, 2.51, 12.36], [-13.05, -2.51, 14.22], [-0.0, 2.51, 14.97], [0.0, 0.0, 17.08], [-13.05, -2.51, 19.18], [-0.0, 2.51, 19.94], [-13.05, -2.51, 21.79], [-0.0, 2.51, 22.55], [-0.04, 0.04, 24.67], [-13.37, -2.21, 26.74], [-0.4, 2.68, 27.47], [-0.01, 5.02, 6.78], [-2.18, 6.28, 7.33], [-2.17, 3.77, 9.51], [-0.0, 5.02, 11.6], [-2.17, 6.28, 12.36], [-0.0, 5.02, 14.22], [-2.17, 6.28, 14.97], [-2.17, 3.77, 17.08], [-0.0, 5.02, 19.18], [-2.17, 6.28, 19.94], [-0.0, 5.02, 21.79], [-2.17, 6.28, 22.55], [-2.16, 3.72, 24.6], [-15.0, 1.34, 26.85], [-2.02, 6.25, 27.52], [-14.28, -0.71, 46.98], [-12.1, -1.3, 46.36], [-13.42, 3.64, 46.39], [-14.79, 1.18, 45.88], [-12.63, 0.65, 45.08], [-11.93, -1.81, 43.97], [-13.58, -3.29, 43.16], [-14.93, 1.74, 42.93], [-12.48, 0.16, 42.77], [-14.11, -1.34, 42.0], [-13.43, 3.79, 40.71], [-15.07, 2.33, 39.93], [-12.63, 0.75, 39.76], [-13.99, -1.76, 39.6], [-11.83, -2.28, 38.82], [-14.95, 1.89, 37.59], [-12.78, 1.37, 36.81], [-14.15, -1.14, 36.64], [-11.7, -2.72, 36.48], [-13.34, 3.35, 35.7], [-12.65, 0.93, 34.43], [-14.31, -0.57, 33.69], [-11.84, -2.13, 33.49], [-13.2, 2.88, 33.31], [-14.85, 1.41, 32.5], [-14.16, -1.09, 31.36], [-11.98, -1.64, 30.63], [-9.57, 4.43, 30.39], [-14.7, 0.91, 30.16], [-12.55, 0.27, 29.51], [-2.86, 2.12, 46.98], [-0.68, 1.53, 46.36], [-2.0, 6.47, 46.39], [-3.37, 4.01, 45.88], [-1.21, 3.48, 45.08], [-0.51, 1.02, 43.97], [-2.16, -0.47, 43.16], [-3.51, 4.57, 42.93], [-1.06, 2.99, 42.77], [-2.7, 1.48, 42.0], [-2.01, 6.62, 40.71], [-3.65, 5.15, 39.93], [-1.21, 3.58, 39.76], [-2.57, 1.06, 39.6], [-0.41, 0.54, 38.82], [-3.53, 4.72, 37.59], [-1.36, 4.2, 36.81], [-2.73, 1.68, 36.64], [-0.28, 0.11, 36.48], [-1.92, 6.18, 35.7], [-1.26, 3.76, 34.42], [-2.9, 2.27, 33.61], [-0.44, 0.68, 33.46], [-1.8, 5.72, 33.29], [-3.41, 4.24, 32.4], [-2.71, 1.79, 31.24], [-0.56, 1.21, 30.54], [-13.34, 3.43, 30.09], [-3.19, 3.8, 30.02], [-0.96, 3.11, 29.35], [-6.67, 1.17, 46.98], [-4.49, 0.58, 46.36], [-5.81, 5.53, 46.39], [-7.18, 3.07, 45.88], [-5.01, 2.53, 45.08], [-4.32, 0.07, 43.97], [-5.96, -1.41, 43.16], [-7.32, 3.63, 42.93], [-4.87, 2.05, 42.77], [-6.5, 0.54, 42.0], [-5.82, 5.67, 40.71], [-7.46, 4.21, 39.93], [-5.01, 2.64, 39.76], [-6.38, 0.12, 39.6], [-4.21, -0.4, 38.82], [-7.34, 3.78, 37.59], [-5.17, 3.25, 36.81], [-6.53, 0.74, 36.64], [-4.09, -0.83, 36.48], [-5.73, 5.24, 35.7], [-5.04, 2.82, 34.39], [-6.68, 1.32, 33.56], [-4.23, -0.24, 33.36], [-5.59, 4.8, 33.25], [-7.19, 3.3, 32.42], [-6.55, 0.89, 31.14], [-4.39, 0.38, 30.36], [-1.92, 6.3, 30.12], [-7.06, 2.92, 30.02], [-4.83, 2.38, 29.36], [-10.47, 0.23, 46.98], [-8.29, -0.36, 46.36], [-9.62, 4.58, 46.39], [-10.98, 2.12, 45.88], [-8.82, 1.59, 45.08], [-8.13, -0.87, 43.97], [-9.77, -2.35, 43.16], [-11.13, 2.68, 42.93], [-8.67, 1.1, 42.77], [-10.31, -0.4, 42.0], [-9.62, 4.73, 40.71], [-11.26, 3.27, 39.93], [-8.82, 1.7, 39.76], [-10.18, -0.82, 39.6], [-8.02, -1.34, 38.82], [-11.14, 2.83, 37.59], [-8.98, 2.31, 36.81], [-10.34, -0.2, 36.64], [-7.9, -1.78, 36.48], [-9.54, 4.29, 35.7], [-8.82, 1.87, 34.4], [-10.46, 0.38, 33.63], [-8.02, -1.18, 33.37], [-9.38, 3.85, 33.27], [-11.05, 2.34, 32.49], [-10.29, -0.07, 31.24], [-8.21, -0.58, 30.26], [-5.74, 5.45, 30.13], [-10.88, 1.89, 30.09], [-8.76, 1.51, 29.32]], "relaxed_positions_A": [[-10.88, 1.26, 6.78], [-13.05, 2.51, 7.33], [-13.05, 0.0, 9.51], [-10.88, 1.26, 11.6], [-13.05, 2.51, 12.36], [-10.88, 1.26, 14.22], [-13.05, 2.51, 14.97], [-13.05, 0.0, 17.08], [-10.88, 1.26, 19.18], [-13.05, 2.51, 19.94], [-10.88, 1.26, 21.79], [-13.05, 2.51, 22.55], [-13.06, 0.09, 24.45], [-11.06, 1.63, 26.76], [-13.12, 3.04, 27.56], [-6.53, 1.26, 6.78], [-8.7, 2.51, 7.33], [-8.7, 0.0, 9.51], [-6.52, 1.26, 11.6], [-8.7, 2.51, 12.36], [-6.52, 1.26, 14.22], [-8.7, 2.51, 14.97], [-8.7, 0.0, 17.08], [-6.52, 1.26, 19.18], [-8.7, 2.51, 19.94], [-6.52, 1.26, 21.79], [-8.7, 2.51, 22.55], [-8.75, -0.16, 24.84], [-6.54, 0.93, 26.81], [-8.71, 2.24, 27.45], [-8.71, 5.02, 6.78], [-10.88, -1.26, 7.33], [-10.87, 3.77, 9.51], [-8.7, 5.02, 11.6], [-10.88, -1.26, 12.36], [-8.7, 5.02, 14.22], [-10.88, -1.26, 14.97], [-10.88, 3.77, 17.08], [-8.7, 5.02, 19.18], [-10.88, -1.26, 19.94], [-8.7, 5.02, 21.79], [-10.88, -1.26, 22.55], [-10.8, 3.98, 24.81], [-8.38, 4.8, 26.97], [-12.64, 0.0, 27.62], [-2.18, 1.26, 6.78], [-4.35, 2.51, 7.33], [-4.35, 0.0, 9.51], [-2.17, 1.26, 11.6], [-4.35, 2.51, 12.36], [-2.17, 1.26, 14.22], [-4.35, 2.51, 14.97], [-4.35, 0.0, 17.08], [-2.17, 1.26, 19.18], [-4.35, 2.51, 19.94], [-2.17, 1.26, 21.79], [-4.35, 2.51, 22.55], [-4.36, -0.13, 24.68], [-2.3, 1.15, 26.82], [-4.53, 2.31, 27.42], [-4.36, 5.02, 6.78], [-6.53, -1.26, 7.33], [-6.52, 3.77, 9.51], [-4.35, 5.02, 11.6], [-6.52, -1.26, 12.36], [-4.35, 5.02, 14.22], [-6.52, -1.26, 14.97], [-6.52, 3.77, 17.08], [-4.35, 5.02, 19.18], [-6.52, -1.26, 19.94], [-4.35, 5.02, 21.79], [-6.52, -1.26, 22.55], [-6.51, 3.64, 24.67], [-4.04, 4.82, 26.86], [-6.21, 5.93, 27.51], [-13.06, -2.51, 6.78], [-0.0, 2.51, 7.33], [-15.22, -3.76, 9.51], [-13.05, -2.51, 11.6], [0.0, 2.51, 12.36], [-13.05, -2.51, 14.22], [0.0, 2.51, 14.97], [0.0, 0.0, 17.08], [-13.05, -2.51, 19.18], [0.0, 2.51, 19.94], [-13.05, -2.51, 21.79], [0.0, 2.51, 22.55], [-0.02, 0.04, 24.68], [-13.38, -2.17, 26.81], [-0.44, 2.71, 27.48], [-0.01, 5.02, 6.78], [-2.18, 6.28, 7.33], [-2.17, 3.77, 9.51], [0.0, 5.02, 11.6], [-2.17, 6.28, 12.36], [0.0, 5.02, 14.22], [-2.17, 6.28, 14.97], [-2.17, 3.77, 17.08], [0.0, 5.02, 19.18], [-2.17, 6.28, 19.94], [0.0, 5.02, 21.79], [-2.17, 6.28, 22.55], [-2.18, 3.72, 24.59], [-14.99, 1.37, 26.92], [-2.01, 6.26, 27.55], [-14.3, -0.71, 46.8], [-12.12, -1.3, 46.18], [-13.44, 3.64, 46.21], [-14.81, 1.18, 45.7], [-12.64, 0.65, 44.9], [-11.95, -1.81, 43.79], [-13.59, -3.29, 42.98], [-14.95, 1.74, 42.75], [-12.5, 0.16, 42.59], [-14.13, -1.34, 41.82], [-13.45, 3.79, 40.53], [-15.09, 2.33, 39.75], [-12.65, 0.75, 39.58], [-14.01, -1.76, 39.42], [-11.84, -2.28, 38.64], [-14.97, 1.89, 37.41], [-12.8, 1.37, 36.63], [-14.16, -1.15, 36.46], [-11.72, -2.72, 36.3], [-13.36, 3.35, 35.52], [-12.66, 0.9, 34.31], [-14.32, -0.57, 33.56], [-11.86, -2.13, 33.37], [-13.2, 2.86, 33.2], [-14.87, 1.41, 32.44], [-14.18, -1.1, 31.29], [-12.0, -1.63, 30.54], [-9.59, 4.43, 30.35], [-14.71, 0.9, 30.13], [-12.56, 0.31, 29.52], [-2.88, 2.11, 46.8], [-0.7, 1.52, 46.18], [-2.02, 6.47, 46.21], [-3.39, 4.01, 45.7], [-1.22, 3.47, 44.9], [-0.53, 1.01, 43.79], [-2.17, -0.47, 42.98], [-3.53, 4.57, 42.75], [-1.08, 2.99, 42.59], [-2.71, 1.48, 41.82], [-2.03, 6.62, 40.53], [-3.67, 5.15, 39.75], [-1.23, 3.58, 39.58], [-2.59, 1.06, 39.42], [-0.42, 0.54, 38.64], [-3.55, 4.72, 37.41], [-1.38, 4.19, 36.63], [-2.74, 1.68, 36.46], [-0.3, 0.11, 36.3], [-1.94, 6.18, 35.52], [-1.27, 3.74, 34.31], [-2.91, 2.28, 33.51], [-0.45, 0.68, 33.36], [-1.8, 5.71, 33.19], [-3.43, 4.25, 32.36], [-2.73, 1.79, 31.21], [-0.59, 1.23, 30.49], [-13.36, 3.42, 30.15], [-3.22, 3.79, 30.02], [-1.03, 3.14, 29.36], [-6.68, 1.17, 46.8], [-4.51, 0.58, 46.18], [-5.83, 5.52, 46.21], [-7.19, 3.06, 45.7], [-5.03, 2.53, 44.9], [-4.34, 0.07, 43.79], [-5.98, -1.41, 42.98], [-7.34, 3.62, 42.75], [-4.88, 2.05, 42.59], [-6.52, 0.54, 41.82], [-5.84, 5.67, 40.53], [-7.48, 4.21, 39.75], [-5.03, 2.64, 39.58], [-6.4, 0.12, 39.42], [-4.23, -0.4, 38.64], [-7.35, 3.77, 37.41], [-5.19, 3.25, 36.63], [-6.55, 0.74, 36.46], [-4.11, -0.84, 36.3], [-5.75, 5.24, 35.52], [-5.05, 2.81, 34.29], [-6.7, 1.32, 33.49], [-4.25, -0.24, 33.31], [-5.6, 4.79, 33.17], [-7.21, 3.31, 32.38], [-6.56, 0.88, 31.15], [-4.41, 0.38, 30.4], [-1.94, 6.3, 30.16], [-7.06, 2.9, 30.06], [-4.86, 2.37, 29.39], [-10.49, 0.23, 46.8], [-8.31, -0.36, 46.18], [-9.63, 4.58, 46.21], [-11.0, 2.12, 45.7], [-8.84, 1.59, 44.9], [-8.14, -0.87, 43.79], [-9.79, -2.35, 42.98], [-11.14, 2.68, 42.75], [-8.69, 1.1, 42.59], [-10.33, -0.4, 41.82], [-9.64, 4.73, 40.53], [-11.28, 3.27, 39.75], [-8.84, 1.7, 39.58], [-10.2, -0.82, 39.42], [-8.04, -1.34, 38.64], [-11.16, 2.83, 37.41], [-8.99, 2.31, 36.63], [-10.36, -0.2, 36.46], [-7.91, -1.78, 36.3], [-9.56, 4.29, 35.52], [-8.84, 1.85, 34.29], [-10.48, 0.38, 33.51], [-8.04, -1.18, 33.31], [-9.39, 3.83, 33.17], [-11.06, 2.34, 32.43], [-10.32, -0.09, 31.19], [-8.22, -0.57, 30.27], [-5.75, 5.45, 30.16], [-10.88, 1.87, 30.07], [-8.74, 1.5, 29.34]], "largest_force_eV_per_A": 0.009}, "notes_on_the_results": {"warnings": ["In the slab of Nd₂O₂S, the elements' potentials have shifted from the bulk's by amounts that differ by 0.26 eV, and their mean places its edges.", "The joined cell has rearranged, moving an atom of Mg in BaMg₂P₂ by 2.2 Å, and another search could end elsewhere."]}, "run_times": ["structure search with the learned potential PET-MAD and D3 (225 atoms): 246 s on 16 vCPUs (AMD EPYC).", "r²SCAN+rVV10 potentials and edges of a bulk crystal in our DFT code, 2 runs (5 atoms): 4 to 6 s each on 16 vCPUs (AMD EPYC).", "HSE06 band edges of a bulk crystal in our DFT code (5 atoms): 8 s on 16 vCPUs (AMD EPYC).", "HSE06 band edges of a bulk crystal in our DFT code (5 atoms): 36 s on 16 vCPUs (AMD EPYC).", "r²SCAN+rVV10 relaxation of a slab in our DFT code, 3 runs (105 to 225 atoms): 110 to 1,926 s each on 16 vCPUs (Intel Xeon).", "r²SCAN+rVV10 single point of a slab in our DFT code, 3 runs (105 to 225 atoms): 96 to 848 s each on 16 vCPUs (Intel Xeon)."]}